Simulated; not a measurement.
{"formula": "LuYO3", "space_group": "C2", "property": "infrared spectrum", "method": {"name": "r²SCAN, from the harmonic vibrations at Γ and the Born charges", "program": "dft", "known_error": "In our tests of r²SCAN on 200 measured infrared and Raman lines of 41 crystals, half of the frequencies were within 1.6% and nine in ten within 7%, soft ones worst, but no intensity was compared with a measurement."}, "notes": ["By symmetry, the optical modes are 57A + 60B, seen in both Raman and infrared spectra.", "Only a few kinds of bond are examined in naming a mode's motion, so it may also stretch others.", "The lines are at their harmonic, transverse frequencies. Stability away from Γ wasn't calculated. Intensities are areas, averaged over directions and for a mole of the formula as it's written. A relative one has the largest as 100. Brackets give the direction of the field that is absorbed. Only the main shares of the kinetic energy are given.", "The remaining notes are on the crystal's structure and ground state.", "The gap in r²SCAN is typically 20 to 30% too narrow, by our tests."], "caution": "Some of these results are doubtful; see the notes after them.", "values": {"infrared_active_lines": 117, "strongest_line_cm-1": 282, "its_intensity_km_per_mol": 520, "total_intensity_km_per_mol": 3941, "highest_polar_longitudinal_frequency_cm-1": 623, "lines": [{"frequency_cm-1": 99, "symmetry": "A (∥ b)", "relative_intensity": 0, "raman_active": true, "kinetic_energy": "Lu 50%, Y 45%"}, {"frequency_cm-1": 99, "symmetry": "A (∥ b)", "relative_intensity": 0, "raman_active": true, "kinetic_energy": "Lu 77%, Y 17%"}, {"frequency_cm-1": 99, "symmetry": "B (⊥ b)", "relative_intensity": 0, "raman_active": true, "kinetic_energy": "Lu 85%"}, {"frequency_cm-1": 101, "symmetry": "A (∥ b)", "relative_intensity": 0, "raman_active": true, "kinetic_energy": "Lu 81%"}, {"frequency_cm-1": 102, "symmetry": "B (⊥ b)", "relative_intensity": 0, "raman_active": true, "kinetic_energy": "Lu 86%"}, {"frequency_cm-1": 103, "symmetry": "A (∥ b)", "relative_intensity": 0, "raman_active": true, "kinetic_energy": "Lu 86%"}, {"frequency_cm-1": 105, "symmetry": "B (⊥ b)", "relative_intensity": 0, "raman_active": true, "kinetic_energy": "Lu 58%, Y 34%"}, {"frequency_cm-1": 107, "symmetry": "B (⊥ b)", "relative_intensity": 0, "raman_active": true, "kinetic_energy": "Lu 75%, Y 21%"}, {"frequency_cm-1": 108, "symmetry": "A (∥ b)", "relative_intensity": 0, "raman_active": true, "kinetic_energy": "Lu 70%, Y 25%"}, {"frequency_cm-1": 111, "symmetry": "B (⊥ b)", "relative_intensity": 0, "raman_active": true, "kinetic_energy": "Lu 78%, Y 17%"}, {"frequency_cm-1": 111, "symmetry": "B (⊥ b)", "relative_intensity": 0, "raman_active": true, "kinetic_energy": "Y 56%, Lu 36%"}, {"frequency_cm-1": 115, "symmetry": "A (∥ b)", "relative_intensity": 0, "raman_active": true, "kinetic_energy": "Lu 55%, Y 40%"}, {"frequency_cm-1": 124, "symmetry": "A (∥ b)", "relative_intensity": 0, "raman_active": true, "kinetic_energy": "Lu 75%, Y 20%"}, {"frequency_cm-1": 127, "symmetry": "B (⊥ b)", "relative_intensity": 0, "raman_active": true, "kinetic_energy": "Lu 83%"}, {"frequency_cm-1": 133, "symmetry": "B (⊥ b)", "relative_intensity": 0, "raman_active": true, "kinetic_energy": "Lu 94%"}, {"frequency_cm-1": 135, "symmetry": "B (⊥ b)", "relative_intensity": 0, "raman_active": true, "kinetic_energy": "Lu 84%"}, {"frequency_cm-1": 135, "symmetry": "A (∥ b)", "relative_intensity": 0, "raman_active": true, "kinetic_energy": "Lu 86%"}, {"frequency_cm-1": 138, "symmetry": "A (∥ b)", "relative_intensity": 0, "raman_active": true, "kinetic_energy": "Lu 80%, Y 16%"}, {"frequency_cm-1": 141, "symmetry": "B (⊥ b)", "relative_intensity": 0, "raman_active": true, "kinetic_energy": "Lu 62%, Y 34%"}, {"frequency_cm-1": 143, "symmetry": "A (∥ b)", "relative_intensity": 0, "raman_active": true, "kinetic_energy": "Y 52%, Lu 46%"}, {"frequency_cm-1": 144, "symmetry": "B (⊥ b)", "relative_intensity": 0, "raman_active": true, "kinetic_energy": "Y 52%, Lu 45%"}, {"frequency_cm-1": 149, "symmetry": "B (⊥ b)", "relative_intensity": 0, "raman_active": true, "kinetic_energy": "Lu 53%, Y 44%"}, {"frequency_cm-1": 152, "symmetry": "B (⊥ b)", "relative_intensity": 0, "raman_active": true, "kinetic_energy": "Y 66%, Lu 28%"}, {"frequency_cm-1": 157, "symmetry": "A (∥ b)", "relative_intensity": 0, "raman_active": true, "kinetic_energy": "Lu 57%, Y 38%"}, {"frequency_cm-1": 157, "symmetry": "B (⊥ b)", "relative_intensity": 0, "raman_active": true, "kinetic_energy": "Y 53%, Lu 42%"}, {"frequency_cm-1": 164, "symmetry": "A (∥ b)", "relative_intensity": 0, "raman_active": true, "kinetic_energy": "Y 62%, Lu 30%"}, {"frequency_cm-1": 165, "symmetry": "A (∥ b)", "relative_intensity": 0, "raman_active": true, "kinetic_energy": "Y 52%, Lu 41%"}, {"frequency_cm-1": 170, "symmetry": "B (⊥ b)", "relative_intensity": 0, "raman_active": true, "kinetic_energy": "Y 62%, Lu 31%"}, {"frequency_cm-1": 175, "symmetry": "B (⊥ b)", "relative_intensity": 0, "raman_active": true, "kinetic_energy": "Y 74%, Lu 19%"}, {"frequency_cm-1": 181, "symmetry": "A (∥ b)", "relative_intensity": 0, "raman_active": true, "kinetic_energy": "Y 56%, Lu 39%"}, {"frequency_cm-1": 186, "symmetry": "A (∥ b)", "relative_intensity": 0, "raman_active": true, "kinetic_energy": "Y 65%, Lu 27%"}, {"frequency_cm-1": 191, "symmetry": "B (⊥ b)", "relative_intensity": 0, "raman_active": true, "kinetic_energy": "Lu 46%, Y 46%"}, {"frequency_cm-1": 203, "symmetry": "B (⊥ b)", "relative_intensity": 0, "raman_active": true, "kinetic_energy": "Y 59%, Lu 33%"}, {"frequency_cm-1": 204, "symmetry": "A (∥ b)", "relative_intensity": 0, "raman_active": true, "kinetic_energy": "Y 63%, Lu 28%"}, {"frequency_cm-1": 205, "symmetry": "B (⊥ b)", "relative_intensity": 0, "raman_active": true, "kinetic_energy": "Y 59%, Lu 32%"}, {"frequency_cm-1": 209, "symmetry": "A (∥ b)", "relative_intensity": 0, "raman_active": true, "kinetic_energy": "Y 67%, Lu 24%"}, {"frequency_cm-1": 215, "symmetry": "B (⊥ b)", "relative_intensity": 0, "raman_active": true, "kinetic_energy": "Y 74%, Lu 19%"}, {"frequency_cm-1": 217, "symmetry": "A (∥ b)", "relative_intensity": 0, "raman_active": true, "kinetic_energy": "Y 66%, Lu 20%"}, {"frequency_cm-1": 229, "symmetry": "A (∥ b)", "relative_intensity": 0, "raman_active": true, "kinetic_energy": "Y 83%"}, {"frequency_cm-1": 232, "symmetry": "B (⊥ b)", "relative_intensity": 6, "raman_active": true, "kinetic_energy": "Y 77%, O 18%"}, {"frequency_cm-1": 236, "symmetry": "B (⊥ b)", "relative_intensity": 3, "raman_active": true, "kinetic_energy": "Y 78%, O 17%"}, {"frequency_cm-1": 237, "symmetry": "A (∥ b)", "relative_intensity": 0, "raman_active": true, "kinetic_energy": "Y 85%"}, {"frequency_cm-1": 261, "symmetry": "B (⊥ b)", "relative_intensity": 9, "raman_active": true, "kinetic_energy": "Y 59%, Lu 28%"}, {"frequency_cm-1": 267, "symmetry": "A (∥ b)", "relative_intensity": 1, "raman_active": true, "kinetic_energy": "Y 73%, Lu 19%"}, {"frequency_cm-1": 272, "symmetry": "B (⊥ b)", "relative_intensity": 10, "raman_active": true, "kinetic_energy": "Y 71%"}, {"frequency_cm-1": 282, "symmetry": "A (∥ b)", "relative_intensity": 100, "raman_active": true, "kinetic_energy": "O 85%", "motion": "stretches Lu–O and Y–O"}, {"frequency_cm-1": 286, "symmetry": "B (⊥ b)", "relative_intensity": 91, "raman_active": true, "kinetic_energy": "O 75%, Y 21%", "motion": "stretches Lu–O and Y–O"}, {"frequency_cm-1": 290, "symmetry": "B (⊥ b)", "relative_intensity": 90, "raman_active": true, "kinetic_energy": "O 77%, Y 19%", "motion": "stretches Lu–O and Y–O"}, {"frequency_cm-1": 309, "symmetry": "B (⊥ b)", "relative_intensity": 4, "raman_active": true, "kinetic_energy": "O 92%", "motion": "stretches Lu–O"}, {"frequency_cm-1": 311, "symmetry": "B (⊥ b)", "relative_intensity": 2, "raman_active": true, "kinetic_energy": "O 95%", "motion": "stretches Lu–O"}, {"frequency_cm-1": 312, "symmetry": "A (∥ b)", "relative_intensity": 0, "raman_active": true, "kinetic_energy": "O 96%", "motion": "stretches Lu–O and Y–O"}, {"frequency_cm-1": 315, "symmetry": "A (∥ b)", "relative_intensity": 0, "raman_active": true, "kinetic_energy": "O 96%", "motion": "stretches Y–O and Lu–O"}, {"frequency_cm-1": 317, "symmetry": "A (∥ b)", "relative_intensity": 0, "raman_active": true, "kinetic_energy": "O 92%", "motion": "stretches Lu–O and Y–O"}, {"frequency_cm-1": 318, "symmetry": "B (⊥ b)", "relative_intensity": 0, "raman_active": true, "kinetic_energy": "O 91%", "motion": "stretches Y–O and Lu–O"}, {"frequency_cm-1": 320, "symmetry": "B (⊥ b)", "relative_intensity": 3, "raman_active": true, "kinetic_energy": "O 90%", "motion": "stretches Y–O and Lu–O"}, {"frequency_cm-1": 323, "symmetry": "B (⊥ b)", "relative_intensity": 4, "raman_active": true, "kinetic_energy": "O 90%", "motion": "stretches Lu–O and Y–O"}, {"frequency_cm-1": 323, "symmetry": "A (∥ b)", "relative_intensity": 3, "raman_active": true, "kinetic_energy": "O 86%", "motion": "stretches Lu–O and Y–O"}, {"frequency_cm-1": 327, "symmetry": "A (∥ b)", "relative_intensity": 4, "raman_active": true, "kinetic_energy": "O 98%", "motion": "stretches Lu–O"}, {"frequency_cm-1": 327, "symmetry": "B (⊥ b)", "relative_intensity": 7, "raman_active": true, "kinetic_energy": "O 90%", "motion": "stretches Y–O"}, {"frequency_cm-1": 329, "symmetry": "A (∥ b)", "relative_intensity": 36, "raman_active": true, "kinetic_energy": "O 93%", "motion": "stretches Lu–O and Y–O"}, {"frequency_cm-1": 333, "symmetry": "B (⊥ b)", "relative_intensity": 32, "raman_active": true, "kinetic_energy": "O 91%", "motion": "stretches Y–O and Lu–O"}, {"frequency_cm-1": 334, "symmetry": "A (∥ b)", "relative_intensity": 0, "raman_active": true, "kinetic_energy": "O 98%", "motion": "stretches Y–O"}, {"frequency_cm-1": 334, "symmetry": "B (⊥ b)", "relative_intensity": 38, "raman_active": true, "kinetic_energy": "O 92%", "motion": "stretches Y–O and Lu–O"}, {"frequency_cm-1": 352, "symmetry": "B (⊥ b)", "relative_intensity": 2, "raman_active": true, "kinetic_energy": "O 97%", "motion": "stretches Lu–O and Y–O"}, {"frequency_cm-1": 353, "symmetry": "A (∥ b)", "relative_intensity": 0, "raman_active": true, "kinetic_energy": "O 97%", "motion": "stretches Lu–O and Y–O"}, {"frequency_cm-1": 354, "symmetry": "A (∥ b)", "relative_intensity": 0, "raman_active": true, "kinetic_energy": "O 96%", "motion": "stretches Lu–O and Y–O"}, {"frequency_cm-1": 354, "symmetry": "B (⊥ b)", "relative_intensity": 1, "raman_active": true, "kinetic_energy": "O 97%", "motion": "stretches Y–O and Lu–O"}, {"frequency_cm-1": 355, "symmetry": "B (⊥ b)", "relative_intensity": 0, "raman_active": true, "kinetic_energy": "O 97%", "motion": "stretches Y–O and Lu–O"}, {"frequency_cm-1": 358, "symmetry": "B (⊥ b)", "relative_intensity": 0, "raman_active": true, "kinetic_energy": "O 97%", "motion": "stretches Y–O"}, {"frequency_cm-1": 358, "symmetry": "A (∥ b)", "relative_intensity": 0, "raman_active": true, "kinetic_energy": "O 96%", "motion": "stretches Lu–O"}, {"frequency_cm-1": 364, "symmetry": "A (∥ b)", "relative_intensity": 0, "raman_active": true, "kinetic_energy": "O 96%", "motion": "stretches Y–O and Lu–O"}, {"frequency_cm-1": 365, "symmetry": "A (∥ b)", "relative_intensity": 0, "raman_active": true, "kinetic_energy": "O 96%", "motion": "stretches Lu–O and Y–O"}, {"frequency_cm-1": 370, "symmetry": "B (⊥ b)", "relative_intensity": 79, "raman_active": true, "kinetic_energy": "O 91%", "motion": "stretches Y–O"}, {"frequency_cm-1": 371, "symmetry": "B (⊥ b)", "relative_intensity": 86, "raman_active": true, "kinetic_energy": "O 91%", "motion": "stretches Y–O"}, {"frequency_cm-1": 374, "symmetry": "A (∥ b)", "relative_intensity": 88, "raman_active": true, "kinetic_energy": "O 91%", "motion": "stretches Y–O"}, {"frequency_cm-1": 383, "symmetry": "A (∥ b)", "relative_intensity": 0, "raman_active": true, "kinetic_energy": "O 94%", "motion": "stretches Y–O and Lu–O"}, {"frequency_cm-1": 384, "symmetry": "B (⊥ b)", "relative_intensity": 3, "raman_active": true, "kinetic_energy": "O 96%", "motion": "stretches Lu–O and Y–O"}, {"frequency_cm-1": 386, "symmetry": "A (∥ b)", "relative_intensity": 0, "raman_active": true, "kinetic_energy": "O 97%", "motion": "stretches Y–O and Lu–O"}, {"frequency_cm-1": 388, "symmetry": "B (⊥ b)", "relative_intensity": 0, "raman_active": true, "kinetic_energy": "O 94%", "motion": "stretches Y–O"}, {"frequency_cm-1": 390, "symmetry": "A (∥ b)", "relative_intensity": 2, "raman_active": true, "kinetic_energy": "O 95%", "motion": "stretches Y–O"}, {"frequency_cm-1": 398, "symmetry": "A (∥ b)", "relative_intensity": 0, "raman_active": true, "kinetic_energy": "O 93%", "motion": "stretches Y–O"}, {"frequency_cm-1": 404, "symmetry": "A (∥ b)", "relative_intensity": 0, "raman_active": true, "kinetic_energy": "O 93%", "motion": "stretches Y–O"}, {"frequency_cm-1": 405, "symmetry": "B (⊥ b)", "relative_intensity": 1, "raman_active": true, "kinetic_energy": "O 95%", "motion": "stretches Y–O and Lu–O"}, {"frequency_cm-1": 407, "symmetry": "B (⊥ b)", "relative_intensity": 0, "raman_active": true, "kinetic_energy": "O 97%", "motion": "stretches Lu–O"}, {"frequency_cm-1": 407, "symmetry": "A (∥ b)", "relative_intensity": 0, "raman_active": true, "kinetic_energy": "O 96%", "motion": "stretches Lu–O and Y–O"}, {"frequency_cm-1": 416, "symmetry": "B (⊥ b)", "relative_intensity": 3, "raman_active": true, "kinetic_energy": "O 99%", "motion": "stretches Lu–O"}, {"frequency_cm-1": 418, "symmetry": "A (∥ b)", "relative_intensity": 2, "raman_active": true, "kinetic_energy": "O 99%", "motion": "stretches Y–O and Lu–O"}, {"frequency_cm-1": 419, "symmetry": "B (⊥ b)", "relative_intensity": 2, "raman_active": true, "kinetic_energy": "O 99%", "motion": "stretches Y–O and Lu–O"}, {"frequency_cm-1": 434, "symmetry": "A (∥ b)", "relative_intensity": 0, "raman_active": true, "kinetic_energy": "O 97%", "motion": "stretches Lu–O"}, {"frequency_cm-1": 441, "symmetry": "B (⊥ b)", "relative_intensity": 0, "raman_active": true, "kinetic_energy": "O 97%", "motion": "stretches Y–O and Lu–O"}, {"frequency_cm-1": 442, "symmetry": "B (⊥ b)", "relative_intensity": 0, "raman_active": true, "kinetic_energy": "O 97%", "motion": "stretches Lu–O and Y–O"}, {"frequency_cm-1": 443, "symmetry": "A (∥ b)", "relative_intensity": 0, "raman_active": true, "kinetic_energy": "O 97%", "motion": "stretches Lu–O and Y–O"}, {"frequency_cm-1": 451, "symmetry": "A (∥ b)", "relative_intensity": 0, "raman_active": true, "kinetic_energy": "O 95%", "motion": "stretches Lu–O and Y–O"}, {"frequency_cm-1": 466, "symmetry": "A (∥ b)", "relative_intensity": 0, "raman_active": true, "kinetic_energy": "O 98%", "motion": "stretches Y–O and Lu–O"}, {"frequency_cm-1": 466, "symmetry": "B (⊥ b)", "relative_intensity": 3, "raman_active": true, "kinetic_energy": "O 98%", "motion": "stretches Y–O and Lu–O"}, {"frequency_cm-1": 471, "symmetry": "B (⊥ b)", "relative_intensity": 3, "raman_active": true, "kinetic_energy": "O 98%", "motion": "stretches Y–O and Lu–O"}, {"frequency_cm-1": 477, "symmetry": "B (⊥ b)", "relative_intensity": 0, "raman_active": true, "kinetic_energy": "O 99%", "motion": "stretches Lu–O and Y–O"}, {"frequency_cm-1": 479, "symmetry": "B (⊥ b)", "relative_intensity": 0, "raman_active": true, "kinetic_energy": "O 99%", "motion": "stretches Lu–O and Y–O"}, {"frequency_cm-1": 479, "symmetry": "A (∥ b)", "relative_intensity": 0, "raman_active": true, "kinetic_energy": "O 99%", "motion": "stretches Lu–O and Y–O"}, {"frequency_cm-1": 497, "symmetry": "B (⊥ b)", "relative_intensity": 0, "raman_active": true, "kinetic_energy": "O 99%", "motion": "stretches Lu–O"}, {"frequency_cm-1": 498, "symmetry": "B (⊥ b)", "relative_intensity": 0, "raman_active": true, "kinetic_energy": "O 99%", "motion": "stretches Lu–O"}, {"frequency_cm-1": 499, "symmetry": "A (∥ b)", "relative_intensity": 0, "raman_active": true, "kinetic_energy": "O 99%", "motion": "stretches Lu–O and Y–O"}, {"frequency_cm-1": 519, "symmetry": "A (∥ b)", "relative_intensity": 0, "raman_active": true, "kinetic_energy": "O 97%", "motion": "stretches Lu–O and Y–O"}, {"frequency_cm-1": 533, "symmetry": "B (⊥ b)", "relative_intensity": 0, "raman_active": true, "kinetic_energy": "O 97%", "motion": "stretches Y–O"}, {"frequency_cm-1": 536, "symmetry": "A (∥ b)", "relative_intensity": 0, "raman_active": true, "kinetic_energy": "O 97%", "motion": "stretches Y–O"}, {"frequency_cm-1": 539, "symmetry": "B (⊥ b)", "relative_intensity": 0, "raman_active": true, "kinetic_energy": "O 97%", "motion": "stretches Y–O and Lu–O"}, {"frequency_cm-1": 564, "symmetry": "A (∥ b)", "relative_intensity": 9, "raman_active": true, "kinetic_energy": "O 96%", "motion": "stretches Y–O and Lu–O"}, {"frequency_cm-1": 567, "symmetry": "B (⊥ b)", "relative_intensity": 9, "raman_active": true, "kinetic_energy": "O 95%", "motion": "stretches Lu–O"}, {"frequency_cm-1": 568, "symmetry": "B (⊥ b)", "relative_intensity": 11, "raman_active": true, "kinetic_energy": "O 95%", "motion": "stretches Y–O and Lu–O"}, {"frequency_cm-1": 574, "symmetry": "A (∥ b)", "relative_intensity": 0, "raman_active": true, "kinetic_energy": "O 100%", "motion": "stretches Y–O"}, {"frequency_cm-1": 582, "symmetry": "A (∥ b)", "relative_intensity": 0, "raman_active": true, "kinetic_energy": "O 100%", "motion": "stretches Lu–O"}, {"frequency_cm-1": 584, "symmetry": "A (∥ b)", "relative_intensity": 0, "raman_active": true, "kinetic_energy": "O 100%", "motion": "stretches Y–O and Lu–O"}, {"frequency_cm-1": 595, "symmetry": "A (∥ b)", "relative_intensity": 0, "raman_active": true, "kinetic_energy": "O 96%", "motion": "stretches Lu–O"}, {"frequency_cm-1": 597, "symmetry": "A (∥ b)", "relative_intensity": 0, "raman_active": true, "kinetic_energy": "O 96%", "motion": "stretches Lu–O and Y–O"}, {"frequency_cm-1": 601, "symmetry": "A (∥ b)", "relative_intensity": 0, "raman_active": true, "kinetic_energy": "O 97%", "motion": "stretches Y–O"}, {"frequency_cm-1": 601, "symmetry": "B (⊥ b)", "relative_intensity": 0, "raman_active": true, "kinetic_energy": "O 97%", "motion": "stretches Lu–O and Y–O"}, {"frequency_cm-1": 604, "symmetry": "B (⊥ b)", "relative_intensity": 0, "raman_active": true, "kinetic_energy": "O 97%", "motion": "stretches Y–O and Lu–O"}]}, "structure": {"cell": {"a": 14.822, "b": 10.485, "c": 10.481, "beta": 135}, "sites": [["Lu", "2a", 0, 0, 0], ["Lu", "2a", 0, 0.4987, 0], ["Lu", "4c", 0.2181, 0.4671, 0.9683], ["Lu", "4c", 0.249, 0.2171, 0.2156], ["Lu", "4c", 0.2491, 0.717, 0.2806], ["Y", "2b", 0, 0.4357, 0.5], ["Y", "2b", 0, 0.9343, 0.5], ["Y", "4c", 0.0009, 0.217, 0.7515], ["Y", "4c", 0.0024, 0.7175, 0.7549], ["Y", "4c", 0.2187, 0.9671, 0.4684], ["O", "4c", 0.0994, 0.3477, 0.9925], ["O", "4c", 0.0989, 0.8472, 0.2039], ["O", "4c", 0.101, 0.0886, 0.4936], ["O", "4c", 0.1016, 0.5882, 0.7109], ["O", "4c", 0.1278, 0.5756, 0.2768], ["O", "4c", 0.1299, 0.3566, 0.4793], ["O", "4c", 0.1302, 0.0733, 0.9791], ["O", "4c", 0.1323, 0.8589, 0.785], ["O", "4c", 0.1407, 0.1195, 0.2578], ["O", "4c", 0.1422, 0.8123, 0.5228], ["O", "4c", 0.1442, 0.616, 0.0255], ["O", "4c", 0.1454, 0.316, 0.7663]], "relaxed_in": "r²SCAN", "starting_structure": "a guess, made by putting other elements into another crystal's structure, and relaxing or resizing it with learned potentials"}, "ground_state": {"method": "r²SCAN", "program": "dft", "energy_above_hull_meV_per_atom": 3, "magnetic_order": "none"}, "notes_on_the_results": {"notes": ["The second strongest line, at 286 cm⁻¹, is 91% as strong as the strongest, so a small error could make them change places.", "The Born charges, as means over directions and each element's atoms, are 3.53 for Lu, 3.73 for Y and −2.42 for O. A line's dipole needn't follow from the mean Born charges, since their principal values run from 2.93 to 4.26 for Y."]}, "run_times": {"this_property": ["r²SCAN DFPT Γ-point phonons, permittivity and Born charges with their ground state (40 atoms, 24 k-points, further k-points of its own for the field's response): 6.3 min on 16 vCPUs (AMD EPYC)."]}}